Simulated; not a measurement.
{"series": "Mg clusters on Cu(100)", "what_changes": "the number of atoms", "about": "These values are gathered from the members' own records, and the series may have further members that aren't given here. A pair of members is compared in the methods that have both. The methods disagree on it if two put it in opposite orders, each by more than any stated margin, and it's otherwise too close to tell if one is within that margin. Signs are counted likewise. A percentage is null where the mean size is within the margin. Agreement between methods doesn't show that they're right.", "quantities": [{"quantity": "binding of the last atom, against a lone adatom, in eV", "methods_and_checks": ["Slab DFT in our DFT code, on the lowest flat and heaped clusters that a search with learned potentials and DFT found. Each semilocal method relaxed those, and any hybrid's or VASP's values are single points. A positive binding is a gain. One that breaks or much stretches a bond of the slab counts as reacted, and is used only where no other was found, or where most clusters react. A cluster is heaped if an atom sits on top of others, or stands over 1.2 Å above one and clearly further from the slab, so an upright one counts. Any other is called flat, and can be tilted, puckered or even three-dimensional. Either may be a saddle. This method missed our own marks against measurements. In r²SCAN+rVV10, dimers' binding on metals had a median error of 47% (0.09 eV; always guessing the measured median gives 34%), too strong in 6 of 14, with the right sign in 10 of 11 changes over 0.1 eV. Lone atoms' binding, nearly all on metals, had a median error of 26% (0.53 eV; always guessing the measured median gives 15%), too strong in 21 of 26, with the right sign in 48 of 62 changes over 0.1 eV. Whether the flat cluster of six is the lower gave the observed wetting in 50 of 59 pairs, and wrongly said 'wets' in 9 and 'does not wet' in 0, while guessing that metals alone are wetted gets 50. No nitride, silica or passivated face was among these. The search can miss a form's lowest cluster, and the slab, its mesh or a sheet's cell can be too small. A search of twice the effort from another seed, on 25 random pairs whose surface mostly stays intact, ended over 0.1 eV lower for 8 of 129 structures and as much higher for 1 (by at most 1.2 eV, or 11% of that one's binding against free atoms). It found 6 forms that the first hadn't, and missed 3. With a denser mesh (and a metal one layer thicker) or a wider sheet, the binding per atom of 12 clusters of four against free atoms moved by at most 0.09 eV (2%). Heaped less flat moved by at most 0.11 eV (10% of its mean size), but for one case whose new search missed the lowest heap, by 2.0 eV."], "members": [{"member": "2 atoms", "r²SCAN+rVV10": 0.13, "RPBE": 0.15, "PBEsol": 0.11}, {"member": "3 atoms", "note": "Its heaped form is an upright chain, and not a compact mound. Its own record lists doubts.", "r²SCAN+rVV10": 0.08, "RPBE": 0.12, "PBEsol": 0.06}, {"member": "4 atoms", "note": "Its own record lists doubts.", "r²SCAN+rVV10": 0.14, "RPBE": 0.18, "PBEsol": 0.14}], "agreement": {"margin": 0.05, "all methods": {"on_each_member's_sign": {"agree": 3, "disagree": 0}, "on_each_pair's_order": {"agree": 1, "disagree": 0, "too_close_to_tell": 2}}, "RPBE against r²SCAN+rVV10": {"on_each_member's_sign": {"agree": 3, "disagree": 0}, "on_each_pair's_order": {"agree": 1, "disagree": 0, "too_close_to_tell": 2}, "mean_difference": 0.0333, "mean_absolute_difference_as_percent_of_the_mean_size": 28.6, "mean_absolute_difference_in_changes_between_members_as_percent_of_their_mean_size": null}, "PBEsol against r²SCAN+rVV10": {"on_each_member's_sign": {"agree": 3, "disagree": 0}, "on_each_pair's_order": {"agree": 1, "disagree": 0, "too_close_to_tell": 2}, "mean_difference": -0.0133, "mean_absolute_difference_as_percent_of_the_mean_size": 11.4, "mean_absolute_difference_in_changes_between_members_as_percent_of_their_mean_size": null}}}, {"quantity": "energy per atom over the bulk metal, in eV", "methods_and_checks": ["Slab DFT in our DFT code, on the lowest flat and heaped clusters that a search with learned potentials and DFT found. Each semilocal method relaxed those, and any hybrid's or VASP's values are single points. A positive binding is a gain. One that breaks or much stretches a bond of the slab counts as reacted, and is used only where no other was found, or where most clusters react. A cluster is heaped if an atom sits on top of others, or stands over 1.2 Å above one and clearly further from the slab, so an upright one counts. Any other is called flat, and can be tilted, puckered or even three-dimensional. Either may be a saddle. This method missed our own marks against measurements. In r²SCAN+rVV10, dimers' binding on metals had a median error of 47% (0.09 eV; always guessing the measured median gives 34%), too strong in 6 of 14, with the right sign in 10 of 11 changes over 0.1 eV. Lone atoms' binding, nearly all on metals, had a median error of 26% (0.53 eV; always guessing the measured median gives 15%), too strong in 21 of 26, with the right sign in 48 of 62 changes over 0.1 eV. Whether the flat cluster of six is the lower gave the observed wetting in 50 of 59 pairs, and wrongly said 'wets' in 9 and 'does not wet' in 0, while guessing that metals alone are wetted gets 50. No nitride, silica or passivated face was among these. The search can miss a form's lowest cluster, and the slab, its mesh or a sheet's cell can be too small. A search of twice the effort from another seed, on 25 random pairs whose surface mostly stays intact, ended over 0.1 eV lower for 8 of 129 structures and as much higher for 1 (by at most 1.2 eV, or 11% of that one's binding against free atoms). It found 6 forms that the first hadn't, and missed 3. With a denser mesh (and a metal one layer thicker) or a wider sheet, the binding per atom of 12 clusters of four against free atoms moved by at most 0.09 eV (2%). Heaped less flat moved by at most 0.11 eV (10% of its mean size), but for one case whose new search missed the lowest heap, by 2.0 eV."], "members": [{"member": "2 atoms", "r²SCAN+rVV10": -0.29, "RPBE": -0.08, "PBEsol": -0.31}, {"member": "3 atoms", "note": "Its heaped form is an upright chain, and not a compact mound. Its own record lists doubts.", "r²SCAN+rVV10": -0.3, "RPBE": -0.09, "PBEsol": -0.31}, {"member": "4 atoms", "note": "Its own record lists doubts.", "r²SCAN+rVV10": -0.32, "RPBE": -0.12, "PBEsol": -0.33}], "agreement": {"margin": 0.04, "all methods": {"on_each_member's_sign": {"agree": 3, "disagree": 0}, "on_each_pair's_order": {"agree": 0, "disagree": 0, "too_close_to_tell": 3}}, "RPBE against r²SCAN+rVV10": {"on_each_member's_sign": {"agree": 3, "disagree": 0}, "on_each_pair's_order": {"agree": 0, "disagree": 0, "too_close_to_tell": 3}, "mean_difference": 0.207, "mean_absolute_difference_as_percent_of_the_mean_size": 68.1, "mean_absolute_difference_in_changes_between_members_as_percent_of_their_mean_size": null}, "PBEsol against r²SCAN+rVV10": {"on_each_member's_sign": {"agree": 3, "disagree": 0}, "on_each_pair's_order": {"agree": 0, "disagree": 0, "too_close_to_tell": 3}, "mean_difference": -0.0133, "mean_absolute_difference_as_percent_of_the_mean_size": 4.4, "mean_absolute_difference_in_changes_between_members_as_percent_of_their_mean_size": null}}}]}